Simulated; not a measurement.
{"subject": "Diffusion of Si along the Σ5 (210)[001] symmetric tilt boundary of Ir (fcc)", "series": ["Solutes and the host's own atoms diffusing along the Σ5 (210)[001] symmetric tilt boundary of Ir (fcc), in which the moving element changes", "Diffusion of Si along grain boundaries of Ir (fcc), in which the boundary changes", "Diffusion of Si along the Σ5 (210)[001] symmetric tilt boundary of metals, in which the host changes"], "method": "Plane-wave PAW r²SCAN, at a cutoff of 570 eV, with no spin–orbit coupling, zero-point energy, tunnelling or entropy. The periodic cell has 150 sites and one defect, 8.6 Å from its images. Its size is fixed, as are the atoms at its second boundary, 13.3 Å away. The perfect crystal's cell has 108 sites, and meshes that are about as dense. A learned potential proposed the defect's forms and the hops between them, some of several atoms at once, within about 4.5 Å of the boundary. An optimiser of ours then relaxed on r²SCAN's forces the forms that might be lowest, and the forms and saddles of the lowest routes, aiming at 0.03 eV/Å, on 5 k-points and with a Gaussian smearing of 0.25 eV. Those runs had no spin. It passed by those of the host's hops that the potential, corrected by the case's DFT results, put about 0.3 eV or more under their route's top. For some lesser hop it found only a path that stays under the route's top, and no saddle. Hops in which atoms pass from site to site in a ring round the cell were left out. Each relaxed hop was traced from end to end, in steps that move no atom by more than about 1 Å, so a short one may have no points but its ends and its top. No frequencies were calculated. Each energy is a single point on 25 k-points, with a search for lower electronic states, extrapolated from a smearing of 0.15 eV. There the program solves a few k-points and interpolates to the rest, and the search's trials take a coarser mesh. The other methods are such single points on r²SCAN's deciding structures, on 25 k-points, scaled to their own volume of Ir: PBEsol (330 eV, lengths × 0.9959) and RPBE (330 eV, lengths × 1.011). Lengths, charges and moments are r²SCAN's. A route is a chain of hops that carries Si on without end, at least partly along the named direction, and its migration barrier is its highest point over that defect's lowest form. A guest and its vacancy or extra atom travel together, within about half the cell's width, so routes on which they part are left out. Each activation energy counts from the lowest state in its own cell, so where the boundary binds the mover it can have a higher one than the crystal and still carry more. An activation energy adds the cost of forming that defect from the lowest state of Si in the same cell, with the host's atoms taken from or given to the perfect crystal.", "known_errors": "In random cases without a gap, a second search, twice as hard and on another potential, changed the easiest direction's value by 0.03 eV on average (2% of the mean value), and by over 0.1 eV in 4 of 32, and the other direction's by 0.02 eV on average (1% of the mean value), and by over 0.1 eV in 3 of 32. In tests, mostly of metals' grain boundaries, a new search in a cell of about twice the area changed the easiest direction's value by 0.15 eV on average (8% of the mean value), and by over 0.1 eV in 7 of 12, and the other direction's by 0.13 eV on average (6% of the mean value), and by over 0.1 eV in 3 of 11. One ordered boundary or interface at 0 K isn't a real one, which is more disordered and has many routes.", "lab_check": "This sort missed its lab check, of activation energies in metals. Differences between guests in one metal were off by 0.41 eV, or 148% of their measured size. Differences between metals' self-diffusion were off by 0.50 eV, or 54% of their measured size. Most guests' measurements are of the triple product, which includes segregation, and were compared with the route's top over the guest in the perfect crystal. The median of three of our higher-energy boundaries stood for a polycrystal. Each was taken in its easiest direction, though a real polycrystal needs the harder ones too.", "clean_boundary": {"method": "r²SCAN", "crystal": "fcc", "sigma": 5, "disorientation_deg": 36.87, "energy_J_m2": 1.634, "excess_volume_A": 0.4, "work_of_separation_J_m2": 5.07, "roomiest_hole_radius_A": 2.25, "roomiest_hole_radius_in_the_bulk_A": 1.92, "repeat_in_coincidence_cells": 1, "found_by": "A search of 5,099 trials on interatomic potentials, ranked by the learned PET-MAD, varied the grains' slide, the boundary's number of atoms and its repeat, at the crystal's composition. r²SCAN relaxed the lowest candidates, and this is the lowest of those that ended soundly, or the simplest that ties with it."}, "in_the_perfect_crystal": [{"defect": "Si on a site", "searched": {"PET-MAD": {"starts": 5, "forms": 1}, "r²SCAN": {"forms": 1}}, "forms": [{"form": "A", "Si": {"neighbours_A": {"Ir": [2.7, 2.7, 2.7, 2.7, 2.7, 2.7, 2.7, 2.7, 2.7, 2.7, 2.7, 2.7]}, "next_atom_beyond_those_A": 3.84, "Voronoi_volume_A3": 13.9, "from_the_nearest_Ir_site_A": 0.0, "Bader_charge_e": 1.0}, "over_the_lowest_form_eV": {"r²SCAN": 0.0}}], "lowest_form_over_the_lowest_state_of_Si_here_eV": {"r²SCAN": 0.0, "PBEsol": 0.0, "RPBE": 0.0}}, {"defect": "Si in place of Ir, with one Ir vacancy", "searched": {"PET-MAD": {"starts": 20, "forms": 4, "paths": 8}, "r²SCAN": {"forms": 3, "paths": 2}}, "forms": [{"form": "A", "Si": {"neighbours_A": {"Ir": [2.57, 2.57, 2.57, 2.58, 2.7, 2.7, 2.81, 2.81, 2.81, 2.81, 2.9]}, "next_atom_beyond_those_A": 3.66, "Voronoi_volume_A3": 15.2, "from_the_nearest_Ir_site_A": 0.22, "Bader_charge_e": 1.0}, "emptiest_Ir_site_before_it_was_emptied": {"neighbours_A": {"Ir": [2.72, 2.72, 2.72, 2.72, 2.72, 2.72, 2.72, 2.72, 2.72, 2.72, 2.72, 2.72]}, "next_atom_beyond_those_A": 3.84, "Voronoi_volume_A3": 14.2}, "nearest_atom_to_that_site_now_A": 2.5, "Si_to_that_A": 2.5, "over_the_lowest_form_eV": {"r²SCAN": 0.0}}, {"form": "B", "Si": {"neighbours_A": {"Ir": [2.63, 2.63, 2.64, 2.64, 2.64, 2.7, 2.7, 2.76, 2.76, 2.76, 2.76, 2.85]}, "next_atom_beyond_those_A": 3.75, "Voronoi_volume_A3": 14.0, "from_the_nearest_Ir_site_A": 0.13, "Bader_charge_e": 1.02}, "emptiest_Ir_site_before_it_was_emptied": {"neighbours_A": {"Ir": [2.72, 2.72, 2.72, 2.72, 2.72, 2.72, 2.72, 2.72, 2.72, 2.72, 2.72, 2.72]}, "next_atom_beyond_those_A": 3.84, "Voronoi_volume_A3": 14.2}, "nearest_atom_to_that_site_now_A": 2.67, "Si_to_that_A": 5.31, "over_the_lowest_form_eV": {"r²SCAN": 0.09}}], "lowest_form_over_the_lowest_state_of_Si_here_eV": {"r²SCAN": 1.51, "PBEsol": 1.73, "RPBE": 1.41}, "main_hops": [{"hop": 1, "between_forms": ["A", "A"], "atoms_that_move_A": [["Si", 2.29]], "Si_at_the_top": {"neighbours_A": {"Ir": [2.34, 2.35, 2.35, 2.35]}, "next_atom_beyond_those_A": 3.0, "Voronoi_volume_A3": 17.0, "Bader_charge_e": 1.72}, "top_over_its_two_ends_eV": {"r²SCAN": [0.1, 0.1]}, "top_over_the_lowest_form_eV": {"r²SCAN": 0.1}}, {"hop": 2, "between_forms": ["A", "A"], "atoms_that_move_A": [["Ir", 2.63]], "Ir_at_the_top": {"neighbours_A": {"Si": [2.27], "Ir": [2.48, 2.53, 2.69, 2.69, 2.79]}, "next_atom_beyond_those_A": 3.23, "Voronoi_volume_A3": 17.8, "Bader_charge_e": -0.45}, "top_over_its_two_ends_eV": {"r²SCAN": [1.7, 1.7]}, "top_over_the_lowest_form_eV": {"r²SCAN": 1.7}}], "lowest_route_in_any_direction": {"hops_in_a_repeat": 4, "repeat_A": 2.72, "highest_hop": 2, "migration_barrier_eV": {"r²SCAN": 1.7, "PBEsol": 1.87, "RPBE": 1.57}}}, {"defect": "Si as an interstitial, or on a site beside an interstitial Ir atom", "not_calculated": "The learned potential put this defect's forms, and any routes that it found, over 1 eV above another's."}], "at_the_boundary": [{"defect": "Si on a site", "searched": {"PET-MAD": {"starts": 26, "forms": 10}, "r²SCAN": {"forms": 2}}, "forms": [{"form": "A", "Si": {"height_A": 1.32, "neighbours_A": {"Ir": [2.33, 2.49, 2.51, 2.51, 2.61, 2.61, 2.72, 2.74, 3.02, 3.03]}, "next_atom_beyond_those_A": 3.62, "Voronoi_volume_A3": 14.3, "from_the_nearest_Ir_site_A": 0.15, "Bader_charge_e": 1.39}, "over_the_lowest_form_eV": {"r²SCAN": 0.0}}, {"form": "B", "Si": {"height_A": 1.26, "neighbours_A": {"Ir": [2.33, 2.49, 2.51, 2.51, 2.61, 2.62, 2.73, 2.75, 3.0, 3.0]}, "next_atom_beyond_those_A": 3.62, "Voronoi_volume_A3": 14.2, "from_the_nearest_Ir_site_A": 0.15, "Bader_charge_e": 1.39}, "over_the_lowest_form_eV": {"r²SCAN": 0.01}}], "lowest_form_over_the_lowest_state_of_Si_here_eV": {"r²SCAN": 0.0, "PBEsol": 0.0, "RPBE": 0.0}}, {"defect": "Si in place of Ir, with one Ir vacancy", "searched": {"PET-MAD": {"starts": 224, "forms": 255, "paths": 1300}, "r²SCAN": {"forms": 28, "paths": 12, "further_tops_looked_at": 13}}, "forms": [{"form": "A", "Si": {"height_A": 1.31, "neighbours_A": {"Ir": [2.33, 2.47, 2.49, 2.51, 2.59, 2.6, 2.69, 2.77, 3.01, 3.03]}, "next_atom_beyond_those_A": 3.62, "Voronoi_volume_A3": 14.1, "from_the_nearest_Ir_site_A": 0.17, "Bader_charge_e": 1.43}, "emptiest_Ir_site_before_it_was_emptied": {"height_A": 1.17, "neighbours_A": {"Ir": [2.41, 2.62, 2.62, 2.62, 2.64, 2.69, 2.69, 2.83, 2.85, 2.85]}, "next_atom_beyond_those_A": 3.68, "Voronoi_volume_A3": 14.9}, "nearest_atom_to_that_site_now_A": 2.19, "Si_to_that_A": 4.58, "over_the_lowest_form_eV": {"r²SCAN": 0.0}}, {"form": "B", "Si": {"height_A": 1.25, "neighbours_A": {"Ir": [2.32, 2.47, 2.49, 2.51, 2.59, 2.61, 2.71, 2.76, 2.99, 3.02]}, "next_atom_beyond_those_A": 3.62, "Voronoi_volume_A3": 14.1, "from_the_nearest_Ir_site_A": 0.17, "Bader_charge_e": 1.44}, "emptiest_Ir_site_before_it_was_emptied": {"height_A": 1.23, "neighbours_A": {"Ir": [2.41, 2.62, 2.62, 2.63, 2.64, 2.69, 2.69, 2.81, 2.87, 2.87]}, "next_atom_beyond_those_A": 3.68, "Voronoi_volume_A3": 15.0}, "nearest_atom_to_that_site_now_A": 2.19, "Si_to_that_A": 4.58, "over_the_lowest_form_eV": {"r²SCAN": 0.01}}, {"form": "C", "Si": {"height_A": 1.32, "neighbours_A": {"Ir": [2.32, 2.46, 2.5, 2.52, 2.57, 2.64, 2.69, 2.77, 3.02, 3.05]}, "next_atom_beyond_those_A": 3.62, "Voronoi_volume_A3": 14.2, "from_the_nearest_Ir_site_A": 0.17, "Bader_charge_e": 1.41}, "emptiest_Ir_site_before_it_was_emptied": {"height_A": 1.23, "neighbours_A": {"Ir": [2.41, 2.62, 2.62, 2.63, 2.64, 2.69, 2.69, 2.81, 2.87, 2.87]}, "next_atom_beyond_those_A": 3.68, "Voronoi_volume_A3": 15.0}, "nearest_atom_to_that_site_now_A": 2.2, "Si_to_that_A": 4.59, "over_the_lowest_form_eV": {"r²SCAN": 0.03}}, {"form": "D", "Si": {"height_A": 0.81, "neighbours_A": {"Ir": [2.4, 2.45, 2.45, 2.49, 2.64, 2.78]}, "next_atom_beyond_those_A": 3.13, "Voronoi_volume_A3": 17.2, "from_the_nearest_Ir_site_A": 1.56, "Bader_charge_e": 1.27}, "emptiest_Ir_site_before_it_was_emptied": {"height_A": 1.23, "neighbours_A": {"Ir": [2.41, 2.62, 2.62, 2.63, 2.64, 2.69, 2.69, 2.81, 2.87, 2.87]}, "next_atom_beyond_those_A": 3.68, "Voronoi_volume_A3": 15.0}, "nearest_atom_to_that_site_now_A": 1.7, "Si_to_that_A": 1.7, "over_the_lowest_form_eV": {"r²SCAN": 0.74}}, {"form": "E", "Si": {"height_A": 1.64, "neighbours_A": {"Ir": [2.4, 2.43, 2.49, 2.53, 2.72, 2.75]}, "next_atom_beyond_those_A": 3.07, "Voronoi_volume_A3": 16.5, "from_the_nearest_Ir_site_A": 0.51, "Bader_charge_e": 1.4}, "emptiest_Ir_site_before_it_was_emptied": {"height_A": 1.23, "neighbours_A": {"Ir": [2.41, 2.62, 2.62, 2.63, 2.64, 2.69, 2.69, 2.81, 2.87, 2.87]}, "next_atom_beyond_those_A": 3.68, "Voronoi_volume_A3": 15.0}, "nearest_atom_to_that_site_now_A": 2.22, "Si_to_that_A": 2.22, "over_the_lowest_form_eV": {"r²SCAN": 0.98}}, {"form": "F", "Si": {"height_A": 0.55, "neighbours_A": {"Ir": [2.41, 2.41, 2.42, 2.47]}, "next_atom_beyond_those_A": 2.98, "Voronoi_volume_A3": 18.9, "from_the_nearest_Ir_site_A": 1.4, "Bader_charge_e": 1.38}, "emptiest_Ir_site_before_it_was_emptied": {"height_A": 0.02, "neighbours_A": {"Ir": [2.8, 2.8, 2.8, 2.8, 2.81, 2.83, 2.85, 2.85, 2.87, 2.87, 2.92, 2.94]}, "next_atom_beyond_those_A": 3.84, "Voronoi_volume_A3": 16.9}, "nearest_atom_to_that_site_now_A": 1.78, "Si_to_that_A": 1.78, "over_the_lowest_form_eV": {"r²SCAN": 1.21}}, {"form": "G", "Si": {"height_A": 0.09, "neighbours_A": {"Ir": [2.36, 2.42, 2.43, 2.61, 2.61, 2.72, 2.84, 2.92]}, "next_atom_beyond_those_A": 3.03, "Voronoi_volume_A3": 15.2, "from_the_nearest_Ir_site_A": 0.57, "Bader_charge_e": 1.46}, "emptiest_Ir_site_before_it_was_emptied": {"height_A": 1.23, "neighbours_A": {"Ir": [2.41, 2.62, 2.62, 2.63, 2.64, 2.69, 2.69, 2.81, 2.87, 2.87]}, "next_atom_beyond_those_A": 3.68, "Voronoi_volume_A3": 15.0}, "nearest_atom_to_that_site_now_A": 2.07, "Si_to_that_A": 3.31, "host_atoms_well_off_their_sites": 1, "over_the_lowest_form_eV": {"r²SCAN": 1.54}}, {"form": "H", "Si": {"height_A": 1.81, "neighbours_A": {"Ir": [2.48, 2.54, 2.56, 2.78, 2.79, 2.79, 2.81, 2.81, 2.82, 2.82]}, "next_atom_beyond_those_A": 3.71, "Voronoi_volume_A3": 16.6, "from_the_nearest_Ir_site_A": 0.09, "Bader_charge_e": 1.04}, "emptiest_Ir_site_before_it_was_emptied": {"height_A": 0.02, "neighbours_A": {"Ir": [2.8, 2.8, 2.8, 2.8, 2.81, 2.83, 2.85, 2.85, 2.87, 2.87, 2.92, 2.94]}, "next_atom_beyond_those_A": 3.84, "Voronoi_volume_A3": 16.9}, "nearest_atom_to_that_site_now_A": 2.74, "Si_to_that_A": 2.74, "over_the_lowest_form_eV": {"r²SCAN": 1.68}}], "lowest_form_over_the_lowest_state_of_Si_here_eV": {"r²SCAN": 1.27, "PBEsol": 1.37, "RPBE": 1.17}, "main_hops": [{"hop": 1, "between_forms": ["C", "D"], "atoms_that_move_A": [["Ir", 2.5], ["Si", 1.7]], "Si_at_the_top": {"height_A": 1.3, "neighbours_A": {"Ir": [2.43, 2.44, 2.45, 2.47, 2.48]}, "next_atom_beyond_those_A": 2.87, "Voronoi_volume_A3": 16.3, "Bader_charge_e": 1.36}, "top_over_its_two_ends_eV": {"r²SCAN": [1.33, 0.62]}, "top_over_the_lowest_form_eV": {"r²SCAN": 1.36}}, {"hop": 2, "between_forms": ["G", "F"], "atoms_that_move_A": [["Si", 2.24], ["Ir", 1.89]], "Si_at_the_top": {"height_A": 0.14, "neighbours_A": {"Ir": [2.42, 2.47, 2.5, 2.55, 2.65, 2.83, 2.99, 2.99, 3.01]}, "next_atom_beyond_those_A": 3.15, "Voronoi_volume_A3": 16.0, "Bader_charge_e": 1.21}, "top_over_its_two_ends_eV": {"r²SCAN": [0.43, 0.77]}, "top_over_the_lowest_form_eV": {"r²SCAN": 1.97}}, {"hop": 3, "between_forms": ["H", "E"], "atoms_that_move_A": [["Ir", 2.67]], "Ir_at_the_top": {"height_A": 0.91, "neighbours_A": {"Si": [2.3], "Ir": [2.45, 2.58, 2.74, 2.86]}, "next_atom_beyond_those_A": 3.12, "Voronoi_volume_A3": 19.6, "Bader_charge_e": -0.46}, "top_over_its_two_ends_eV": {"r²SCAN": [0.39, 1.09]}, "top_over_the_lowest_form_eV": {"r²SCAN": 2.07}}], "lowest_route_along_[001]": {"hops_in_a_repeat": 12, "repeat_A": {"[001]": 3.85, "[1-20]": 0.0}, "highest_hop": 1, "migration_barrier_eV": {"r²SCAN": 1.36, "PBEsol": 1.44, "RPBE": 1.26}}, "lowest_route_along_[1-20]": {"hops_in_a_repeat": 11, "repeat_A": {"[001]": 1.92, "[1-20]": 4.3}, "highest_hop": 3, "migration_barrier_eV": {"r²SCAN": 2.07, "PBEsol": 2.25, "RPBE": 1.89}}}, {"defect": "Si as an interstitial, or on a site beside an interstitial Ir atom", "searched": {"PET-MAD": {"starts": 147, "forms": 46, "paths": 798}, "r²SCAN": {"forms": 5, "paths": 5, "further_tops_looked_at": 9}}, "forms": [{"form": "A", "Si": {"height_A": 0.04, "neighbours_A": {"Ir": [2.28, 2.28, 2.43, 2.45, 2.45, 2.45, 2.45, 2.78, 2.78]}, "next_atom_beyond_those_A": 3.19, "Voronoi_volume_A3": 11.9, "from_the_nearest_Ir_site_A": 2.17, "Bader_charge_e": 1.78}, "over_the_lowest_form_eV": {"r²SCAN": 0.0}}, {"form": "B", "Si": {"height_A": 0.03, "neighbours_A": {"Ir": [2.34, 2.34, 2.34, 2.34, 2.38, 2.38]}, "next_atom_beyond_those_A": 3.42, "Voronoi_volume_A3": 14.1, "from_the_nearest_Ir_site_A": 1.91, "Bader_charge_e": 2.05}, "host_atoms_well_off_their_sites": 2, "over_the_lowest_form_eV": {"r²SCAN": 0.78}}, {"form": "C", "Si": {"height_A": 1.28, "neighbours_A": {"Ir": [2.37, 2.39, 2.4, 2.51, 2.52, 2.64, 2.76, 2.8, 2.95]}, "next_atom_beyond_those_A": 3.22, "Voronoi_volume_A3": 13.8, "from_the_nearest_Ir_site_A": 0.28, "Bader_charge_e": 1.52}, "Ir_atom_farthest_off_a_site": {"height_A": 0.27, "neighbours_A": {"Ir": [2.36, 2.5, 2.53, 2.57, 2.59, 2.63, 2.74, 2.85, 2.88], "Si": [2.39]}, "next_atom_beyond_those_A": 3.41, "Voronoi_volume_A3": 13.1, "from_the_nearest_Ir_site_A": 2.0}, "Si_to_that_A": 2.39, "host_atoms_well_off_their_sites": 1, "over_the_lowest_form_eV": {"r²SCAN": 1.21}}, {"form": "D", "Si": {"height_A": 0.03, "neighbours_A": {"Ir": [2.24, 2.24, 2.39, 2.52, 2.52, 2.53, 2.53, 2.62, 2.62]}, "next_atom_beyond_those_A": 3.3, "Voronoi_volume_A3": 12.0, "from_the_nearest_Ir_site_A": 2.07, "Bader_charge_e": 1.8}, "host_atoms_well_off_their_sites": 2, "over_the_lowest_form_eV": {"r²SCAN": 1.48}}], "lowest_form_over_the_lowest_state_of_Si_here_eV": {"r²SCAN": 0.46, "PBEsol": 0.46, "RPBE": 0.37}, "main_hops": [{"hop": 1, "between_forms": ["A", "C"], "atoms_that_move_A": [["Si", 2.19], ["Ir", 2.07]], "Si_at_the_top": {"height_A": 0.64, "neighbours_A": {"Ir": [2.27, 2.36, 2.37, 2.38, 2.47, 2.68, 2.77]}, "next_atom_beyond_those_A": 2.9, "Voronoi_volume_A3": 13.4, "Bader_charge_e": 1.79}, "top_over_its_two_ends_eV": {"r²SCAN": [1.82, 0.61]}, "top_over_the_lowest_form_eV": {"r²SCAN": 1.82}}, {"hop": 2, "between_forms": ["B", "C"], "atoms_that_move_A": [["Si", 1.93], ["Ir", 1.69]], "Si_at_the_top": {"height_A": 1.1, "neighbours_A": {"Ir": [2.22, 2.28, 2.28, 2.53, 2.53, 2.56, 2.56]}, "next_atom_beyond_those_A": 3.07, "Voronoi_volume_A3": 13.2, "Bader_charge_e": 1.8}, "top_over_its_two_ends_eV": {"r²SCAN": [1.3, 0.87]}, "top_over_the_lowest_form_eV": {"r²SCAN": 2.08}}, {"hop": 3, "between_forms": ["D", "A"], "atoms_that_move_A": [["Ir", 1.74], ["Ir", 1.72]], "Ir_at_the_top": {"height_A": 0.42, "neighbours_A": {"Ir": [2.36, 2.41, 2.47, 2.65, 2.7, 2.76, 2.78, 2.94]}, "next_atom_beyond_those_A": 3.33, "Voronoi_volume_A3": 16.0, "Bader_charge_e": 0.0}, "top_over_its_two_ends_eV": {"r²SCAN": [0.72, 2.2]}, "top_over_the_lowest_form_eV": {"r²SCAN": 2.2}}], "lowest_route_along_[001]": {"hops_in_a_repeat": 3, "repeat_A": {"[001]": 3.84, "[1-20]": 0.0}, "highest_hop": 1, "migration_barrier_eV": {"r²SCAN": 1.82, "PBEsol": 1.86, "RPBE": 1.66}}, "lowest_route_along_[1-20]": {"hops_in_a_repeat": 4, "repeat_A": {"[001]": 1.92, "[1-20]": 4.3}, "highest_hop": 3, "migration_barrier_eV": {"r²SCAN": 2.2, "PBEsol": 2.34, "RPBE": 2.01}}}], "result": {"in the perfect crystal": {"carried_in_r²SCAN_by": "Si in place of Ir, with one Ir vacancy", "activation_energy_eV": {"r²SCAN": 3.21, "PBEsol": 3.6, "RPBE": 2.99}}, "along [001]": {"carried_in_r²SCAN_by": "Si as an interstitial, or on a site beside an interstitial Ir atom", "activation_energy_eV": {"r²SCAN": 2.28, "PBEsol": 2.32, "RPBE": 2.04}}, "along [1-20]": {"carried_in_r²SCAN_by": "Si as an interstitial, or on a site beside an interstitial Ir atom", "activation_energy_eV": {"r²SCAN": 2.65, "PBEsol": 2.79, "RPBE": 2.39}}, "segregation_energy_eV_negative_if_bound": {"r²SCAN": -1.28, "PBEsol": -1.28, "RPBE": -1.21}, "easiest_top_over_the_lowest_state_in_the_perfect_crystal_eV": {"r²SCAN": 1.0, "PBEsol": 1.04, "RPBE": 0.83}, "easiest_direction_less_the_perfect_crystal_eV": {"r²SCAN": -0.93, "PBEsol": -1.29, "RPBE": -0.95}, "agreement": "The methods agree on the sign. In r²SCAN, PBEsol and RPBE the activation energy is lower along the boundary. They span 0.36 eV, or 28% of the largest.", "with_the_segregation_energy_counted": {"about": "That difference plus the segregation energy is the change in the activation energy of the flux of Si, while it's dilute and in equilibrium with the perfect crystal. A strongly bound one soon fills its sites, and then gains less.", "easiest_direction_less_the_perfect_crystal_eV": {"r²SCAN": -2.21, "PBEsol": -2.57, "RPBE": -2.15}, "agreement": "The methods agree on the sign. In r²SCAN, PBEsol and RPBE that flux has a lower activation energy along the boundary. They span 0.42 eV, or 16% of the largest."}, "log10_rates": {"about": "The common logarithm of (kT/h) exp(−E/kT), per second, with that activation energy as E. The prefactor is assumed, and entropies and correlation are left out, so it may be off by a few powers of ten.", "at_100_C": {"easiest direction": {"r²SCAN": -17.9, "PBEsol": -18.4, "RPBE": -14.7, "spread": 3.7}, "perfect crystal": {"r²SCAN": -30.5, "PBEsol": -35.7, "RPBE": -27.5, "spread": 8.2}}, "at_400_C": {"easiest direction": {"r²SCAN": -3.9, "PBEsol": -4.2, "RPBE": -2.1, "spread": 2.1}, "perfect crystal": {"r²SCAN": -10.9, "PBEsol": -13.8, "RPBE": -9.2, "spread": 4.6}}}}, "structures": {"of": "Si as an interstitial, or on a site beside an interstitial Ir atom, at the boundary, relaxed in r²SCAN", "cell_A": [[9.6125, 4.2988, 0.0], [0.0, 8.5976, 0.0], [0.0, 0.0, 26.6006]], "boundary_at_z_A": 13.3, "symbols": "Ir Ir Ir Ir Ir Ir Ir Ir Ir Ir Ir Ir Ir Ir Ir Ir Ir Ir Ir Ir Ir Ir Ir Ir Ir Ir Ir Ir Ir Ir Ir Ir Ir Ir Ir Ir Ir Ir Ir Ir Ir Ir Ir Ir Ir Ir Ir Ir Ir Ir Ir Ir Ir Ir Ir Ir Ir Ir Ir Ir Ir Ir Ir Ir Ir Ir Ir Ir Ir Ir Ir Ir Ir Ir Ir Ir Ir Ir Ir Ir Ir Ir Ir Ir Ir Ir Ir Ir Ir Ir Ir Ir Ir Ir Ir Ir Ir Ir Ir Ir Ir Ir Ir Ir Ir Ir Ir Ir Ir Ir Ir Ir Ir Ir Ir Ir Ir Ir Ir Ir Ir Ir Ir Ir Ir Ir Ir Ir Ir Ir Ir Ir Ir Ir Ir Ir Ir Ir Ir Ir Ir Ir Ir Ir Ir Ir Ir Ir Ir Ir Si", "lowest_form_A": [[3.84, 0.48, 1.17], [3.84, 3.02, 1.84], [3.84, 3.0, 24.7], [3.84, 0.45, 25.37], [1.92, 2.21, 26.58], [5.77, 4.78, 1.17], [5.77, 7.32, 1.84], [5.77, 7.3, 24.7], [5.77, 4.75, 25.37], [3.84, 6.51, 26.58], [7.69, 9.08, 1.17], [7.69, 11.62, 1.84], [7.69, 11.59, 24.7], [7.69, 9.05, 25.37], [5.77, 10.81, 26.58], [9.61, 4.78, 1.17], [9.61, 7.32, 1.84], [9.61, 7.3, 24.7], [9.61, 4.75, 25.37], [7.69, 6.51, 26.58], [11.54, 9.08, 1.17], [11.54, 11.62, 1.84], [11.54, 11.59, 24.7], [11.54, 9.05, 25.37], [9.61, 10.81, 26.58], [1.92, 1.3, 2.74], [1.92, 3.86, 3.63], [3.84, 2.15, 4.44], [1.92, 0.43, 5.31], [1.92, 3.02, 6.19], [3.84, 1.31, 6.99], [3.84, 3.89, 7.89], [1.92, 2.17, 8.71], [3.85, 0.46, 9.56], [3.84, 3.02, 10.46], [1.92, 1.34, 11.29], [1.92, 3.86, 12.06], [3.92, 2.14, 13.27], [1.92, 3.84, 14.48], [1.92, 1.32, 15.25], [3.84, 3.0, 16.08], [3.85, 0.44, 16.98], [1.92, 2.15, 17.83], [3.84, 3.87, 18.65], [3.84, 1.28, 19.55], [1.92, 3.0, 20.35], [1.92, 0.4, 21.23], [3.85, 2.13, 22.1], [1.92, 3.83, 22.91], [1.92, 1.28, 23.8], [3.84, 5.6, 2.74], [3.85, 8.15, 3.63], [5.77, 6.46, 4.44], [3.85, 4.73, 5.31], [3.84, 7.31, 6.21], [5.77, 5.61, 6.99], [5.77, 8.18, 7.89], [3.84, 6.46, 8.77], [5.76, 4.76, 9.58], [5.8, 7.31, 10.43], [3.86, 5.58, 11.37], [3.93, 8.12, 12.04], [5.76, 6.39, 13.27], [3.92, 8.09, 14.51], [3.86, 5.56, 15.18], [5.8, 7.29, 16.1], [5.76, 4.73, 16.96], [3.85, 6.44, 17.78], [5.77, 8.16, 18.65], [5.77, 5.58, 19.55], [3.85, 7.29, 20.33], [3.85, 4.71, 21.23], [5.77, 6.43, 22.1], [3.85, 8.13, 22.91], [3.84, 5.58, 23.8], [5.77, 9.9, 2.74], [5.77, 12.45, 3.63], [7.69, 10.75, 4.44], [5.77, 9.03, 5.31], [5.76, 11.61, 6.21], [7.69, 9.9, 6.99], [7.69, 12.48, 7.89], [5.76, 10.76, 8.75], [7.69, 9.06, 9.58], [7.66, 11.6, 10.43], [5.78, 9.89, 11.37], [5.77, 12.43, 12.06], [7.7, 10.69, 13.27], [5.77, 12.41, 14.48], [5.78, 9.87, 15.17], [7.66, 11.59, 16.11], [7.69, 9.03, 16.96], [5.76, 10.73, 17.79], [7.69, 12.46, 18.65], [7.69, 9.88, 19.55], [5.76, 11.59, 20.33], [5.77, 9.0, 21.23], [7.69, 10.73, 22.1], [5.77, 12.43, 22.91], [5.77, 9.87, 23.8], [7.69, 5.6, 2.74], [7.69, 8.15, 3.63], [9.61, 6.45, 4.44], [7.69, 4.73, 5.31], [7.69, 7.31, 6.21], [9.61, 5.61, 6.99], [9.62, 8.19, 7.89], [7.7, 6.46, 8.75], [9.61, 4.76, 9.56], [9.62, 7.32, 10.46], [7.67, 5.59, 11.37], [7.69, 8.13, 12.06], [9.54, 6.44, 13.27], [7.69, 8.11, 14.48], [7.68, 5.57, 15.17], [9.62, 7.3, 16.08], [9.61, 4.74, 16.98], [7.7, 6.44, 17.78], [9.62, 8.17, 18.65], [9.61, 5.58, 19.55], [7.69, 7.29, 20.33], [7.69, 4.7, 21.23], [9.61, 6.43, 22.1], [7.69, 8.13, 22.91], [7.69, 5.58, 23.8], [9.61, 9.9, 2.74], [9.61, 12.45, 3.63], [11.54, 10.75, 4.44], [9.61, 9.03, 5.31], [9.61, 11.61, 6.21], [11.54, 9.9, 6.99], [11.54, 12.48, 7.89], [9.61, 10.76, 8.76], [11.54, 9.06, 9.57], [11.53, 11.61, 10.44], [9.6, 9.88, 11.37], [9.53, 12.41, 12.04], [11.54, 10.66, 13.28], [9.54, 12.39, 14.51], [9.6, 9.86, 15.18], [11.54, 11.58, 16.1], [11.54, 9.04, 16.96], [9.61, 10.74, 17.78], [11.54, 12.46, 18.65], [11.54, 9.88, 19.55], [9.61, 11.59, 20.33], [9.61, 9.01, 21.23], [11.54, 10.73, 22.1], [9.61, 12.43, 22.91], [9.61, 9.88, 23.8], [1.92, 0.2, 13.26]], "top_of_the_easiest_route_A": [[3.84, 0.48, 1.17], [3.84, 3.02, 1.84], [3.84, 3.0, 24.7], [3.84, 0.45, 25.37], [1.92, 2.21, 26.58], [5.77, 4.78, 1.17], [5.77, 7.32, 1.84], [5.77, 7.3, 24.7], [5.77, 4.75, 25.37], [3.84, 6.51, 26.58], [7.69, 9.08, 1.17], [7.69, 11.62, 1.84], [7.69, 11.59, 24.7], [7.69, 9.05, 25.37], [5.77, 10.81, 26.58], [9.61, 4.78, 1.17], [9.61, 7.32, 1.84], [9.61, 7.3, 24.7], [9.61, 4.75, 25.37], [7.69, 6.51, 26.58], [11.54, 9.08, 1.17], [11.54, 11.62, 1.84], [11.54, 11.59, 24.7], [11.54, 9.05, 25.37], [9.61, 10.81, 26.58], [1.93, 1.32, 2.74], [1.94, 3.89, 3.63], [3.86, 2.19, 4.46], [1.94, 0.48, 5.32], [1.95, 3.08, 6.2], [3.87, 1.38, 7.02], [3.86, 3.98, 7.9], [1.95, 2.27, 8.75], [3.89, 0.57, 9.62], [3.87, 3.13, 10.49], [1.86, 1.49, 11.32], [1.96, 3.99, 12.07], [3.82, 2.22, 13.19], [1.88, 3.68, 14.5], [1.91, 1.16, 15.14], [3.82, 2.87, 16.07], [3.82, 0.32, 16.99], [1.89, 2.04, 17.79], [3.82, 3.77, 18.65], [3.82, 1.2, 19.54], [1.9, 2.92, 20.33], [1.91, 0.35, 21.24], [3.83, 2.09, 22.1], [1.91, 3.8, 22.9], [1.92, 1.26, 23.8], [3.85, 5.62, 2.74], [3.86, 8.18, 3.64], [5.78, 6.5, 4.44], [3.86, 4.79, 5.31], [3.86, 7.38, 6.22], [5.78, 5.68, 6.99], [5.79, 8.27, 7.89], [3.86, 6.58, 8.81], [5.78, 4.88, 9.58], [5.83, 7.4, 10.38], [3.91, 5.78, 11.46], [4.95, 8.34, 12.57], [5.82, 6.14, 13.49], [3.74, 7.89, 14.64], [3.8, 5.41, 15.23], [5.78, 7.16, 16.1], [5.75, 4.62, 16.97], [3.82, 6.33, 17.8], [5.75, 8.08, 18.67], [5.75, 5.5, 19.55], [3.83, 7.22, 20.34], [3.83, 4.65, 21.22], [5.76, 6.39, 22.1], [3.84, 8.1, 22.91], [3.84, 5.55, 23.8], [5.77, 9.92, 2.74], [5.78, 12.49, 3.63], [7.7, 10.8, 4.44], [5.79, 9.08, 5.32], [5.78, 11.69, 6.2], [7.71, 9.99, 6.99], [7.71, 12.59, 7.88], [5.79, 10.88, 8.74], [7.73, 9.18, 9.55], [7.75, 11.76, 10.42], [5.9, 10.12, 11.24], [5.83, 12.56, 12.07], [7.71, 10.7, 13.34], [5.74, 12.26, 14.51], [5.71, 9.69, 15.06], [7.65, 11.47, 16.07], [7.64, 8.92, 16.95], [5.74, 10.63, 17.77], [7.67, 12.37, 18.65], [7.66, 9.8, 19.55], [5.75, 11.52, 20.33], [5.75, 8.95, 21.24], [7.68, 10.69, 22.1], [5.76, 12.4, 22.9], [5.76, 9.85, 23.8], [7.69, 5.62, 2.73], [7.7, 8.19, 3.64], [9.62, 6.5, 4.44], [7.7, 4.79, 5.31], [7.71, 7.38, 6.21], [9.64, 5.68, 6.99], [9.65, 8.28, 7.88], [7.74, 6.56, 8.74], [9.64, 4.88, 9.56], [9.61, 7.47, 10.44], [7.71, 5.7, 11.41], [7.74, 8.28, 12.05], [9.57, 6.37, 13.37], [7.67, 7.96, 14.48], [7.69, 5.46, 15.22], [9.59, 7.18, 16.07], [9.6, 4.62, 16.98], [7.68, 6.33, 17.8], [9.58, 8.07, 18.65], [9.59, 5.5, 19.55], [7.67, 7.22, 20.34], [7.68, 4.65, 21.23], [9.6, 6.39, 22.1], [7.68, 8.1, 22.91], [7.69, 5.55, 23.8], [9.62, 9.92, 2.74], [9.62, 12.49, 3.64], [11.54, 10.8, 4.44], [9.63, 9.09, 5.31], [9.63, 11.68, 6.21], [11.56, 9.98, 6.99], [11.56, 12.58, 7.92], [9.64, 10.86, 8.75], [11.57, 9.18, 9.59], [11.58, 11.71, 10.48], [9.62, 9.98, 11.39], [9.59, 12.56, 12.08], [11.46, 10.57, 13.41], [9.57, 12.3, 14.51], [9.56, 9.76, 15.19], [11.44, 11.46, 16.13], [11.5, 8.91, 16.97], [9.56, 10.62, 17.81], [11.52, 12.37, 18.67], [11.51, 9.8, 19.55], [9.6, 11.51, 20.34], [9.6, 8.95, 21.23], [11.52, 10.69, 22.1], [9.6, 12.4, 22.91], [9.61, 9.85, 23.8], [2.58, -0.19, 12.66]]}, "run_times": ["search for forms and paths on the learned potential PET-MAD, 18 runs (107 to 151 atoms): 2 to 1,732 s each on 8 vCPUs (AMD EPYC, Intel Xeon).", "search for forms and paths on the learned potential PET-MAD, 2 runs (149 to 151 atoms): 5,600 to 9,966 s each on 16 vCPUs (AMD EPYC).", "r²SCAN relaxations of forms, paths and saddles in the DFT code, 60 runs (149 to 151 atoms): 142 to 5,029 s each on 16 vCPUs (AMD EPYC, AMD EPYC 9755, Intel Xeon, Intel Xeon 6975P-C, Intel Xeon Platinum 8488C).", "r²SCAN single point, with a search for lower electronic states, in the DFT code, 21 runs (108 to 151 atoms): 43 to 89 s each on one H100.", "PBEsol stresses of the perfect crystal, for its lattice, in the DFT code (1 atoms): 5 s on 16 vCPUs (AMD EPYC).", "PBEsol single point, with a search for lower electronic states, in the DFT code, 9 runs (149 to 151 atoms): 24 to 37 s each on one H100.", "RPBE stresses of the perfect crystal, for its lattice, in the DFT code (1 atoms): 5 s on 16 vCPUs (AMD EPYC).", "RPBE single point, with a search for lower electronic states, in the DFT code, 9 runs (149 to 151 atoms): 25 to 34 s each on one H100.", "r²SCAN single point, with a search for lower electronic states, in the DFT code, 2 runs (108 to 150 atoms): 49 to 64 s each on one H200.", "PBEsol single point, with a search for lower electronic states, in the DFT code (150 atoms): 23 s on one H200.", "RPBE single point, with a search for lower electronic states, in the DFT code (150 atoms): 28 s on one H200.", "r²SCAN relaxations of forms, paths and saddles in the DFT code, 5 runs (107 to 108 atoms): 547 to 1,290 s each on 8 vCPUs (AMD EPYC, Intel Xeon).", "PBEsol single point, with a search for lower electronic states, in the DFT code, 4 runs (107 to 108 atoms): 218 to 310 s each on 8 vCPUs (AMD EPYC, AMD EPYC 9755, Intel Xeon, Intel Xeon 6975P-C).", "RPBE single point, with a search for lower electronic states, in the DFT code, 4 runs (107 to 108 atoms): 169 to 258 s each on 8 vCPUs (AMD EPYC, AMD EPYC 9755).", "r²SCAN single point, with a search for lower electronic states, in the DFT code, 4 runs (107 atoms): 375 to 404 s each on 16 vCPUs (AMD EPYC)."]}